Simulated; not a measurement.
{"material": "Pm-3m HfIr₃(110) on P4mm PbTiO₃(100)", "family": "metals on semiconductors and insulators", "design": {"substrate": "PbTiO3", "film": "HfIr3", "fit": 1}, "method": "One abrupt interface between two stoichiometric slabs in vacuum, at 0 K, with the film strained to the substrate. Indices are on the axes of each space group's standard setting. Each crystal was relaxed beforehand in r²SCAN+rVV10 in VASP. The learned potential PET-MAD ranked its faces and endings, and with D3 chose the arrangement, and but for magnetic metals and some other magnets set the film's thinning and inner displacements and each slab's far face, which DFT holds as they are. r²SCAN+rVV10 in our DFT code (PAW, 480 eV, dipole correction) relaxed up to 6 Å on each side of the interface, and the same atoms of each slab alone, for up to three pairs of endings. The values are those of the pair with the highest work of separation less the cost of its two cuts, which is the potential's less what the bare slabs gain in DFT. Band edges are those of the unstrained bulk crystals in HSE06, plus any spin–orbit shift from r²SCAN in VASP, lined up by the atoms' potentials in each slab's middle, and followed to the interface along any field there.", "check_against_measurements": {"summary": "The barriers were compared with published measurements on 249 pairs, whatever face was measured and with a pair's two barriers related by its measured gap, and were 0.45 eV off for electrons and 0.53 for holes (root mean square), with the largest misses on wide gaps. Their differences between two substrates under one metal beat predicting none, though for electrons only narrowly without the gaps of over 5 eV, but those between two metals on one substrate didn't: they were 0.44 eV off against 0.38, though 70% of those measured at 0.2 eV or more had the right sign. The works were compared with those of 62 pairs, mostly from liquid drops on ceramics or glass and then raised by 28% (the median by which the solid metals' calculated surface energies exceed their liquids' measured surface tensions), and were 0.76 J/m² too high on average, most of all on nitrides, SiC and diamond, and their differences were worse than predicting none (1.04 against 0.54 J/m²). The dipole is unchecked. Where two metals' barriers were calculated to differ by 0.65 eV or more, the measured difference was typically a third of that, so a ranking of metals is the calculation's, and may not hold in real contacts. The 25 electron barriers that were calculated at 0.6 eV or less, with 1.5 eV or more for holes, were 0.5 eV too low on average. About a fifth of the library was added after this comparison: most of its magnets, ordered alloys and semimetals, every crystal of over 24 atoms, and those with Pr, Nd or a noble gas. Eleven electron barriers with those metals, seven of them Cr's, were then 0.77 eV off, or 0.43 without Cr on BN, which was 2.2 eV too low. Three more were stopped unfinished.", "properties": {"electron barrier": {"bar": "missed, with an error in a change of substrate of 0.63 eV, against a bar of 0.40 and 1.31 for predicting no change", "least_change_taken_as_resolved": "0.65 eV"}, "hole barrier": {"bar": "missed, with an error in a change of substrate of 0.80 eV, against a bar of 0.40 and 1.71 for predicting no change", "least_change_taken_as_resolved": "0.8 eV"}}, "failed": {"a barrier's change between two metals on one substrate": "an error of 0.44 eV, against a bar of 0.40 and 0.38 for predicting no change", "work of separation": "an error in a change of 1.04 J/m², against a bar of 0.45 and 0.54 for predicting no change"}}, "known_limit": "Against measurements of liquid metals on crystals with a gap, this method's works of separation did worse than predicting no change. They are those of ideal, clean faces, and can be many times the measured ones, above all on diamond, SiC and nitrides.", "warnings": ["Nothing tests how far the two crystals would react in time, or whether this interface could be grown. Other faces, endings or oxygen contents can give very different values."], "caution": "Some of these results are doubtful; see the notes after them.", "substrate": {"formula": "PbTiO3", "space_group": "P4mm", "lattice_lengths_A": [3.895, 3.895, 4.133], "face": "(100)", "cells_in_the_ending": 1, "outer_planes_before_relaxing": "TiO₂, PbO at 1.9 Å", "on_the_relaxed_bare_face": "each element's outermost atom lies at a depth of 0.0 Å for O, 0.2 Å for Ti and 1.7 Å for Pb", "hse06_gap_eV": 2.86, "r2scan_rvv10_gap_without_spin_orbit_coupling_eV": 2.0, "spin_orbit_coupling_included": true, "bare_ionisation_energy_eV": 6.21, "bare_electron_affinity_eV": 3.35}, "film": {"formula": "HfIr3", "space_group": "Pm-3m", "lattice_lengths_A": [3.926, 3.926, 3.926], "face": "(110)", "cells_in_the_ending": 1, "outer_planes_before_relaxing": "HfIr, Ir₂ at 1.4 Å, HfIr at 2.8 Å", "on_the_relaxed_bare_face": "each element's outermost atom lies at a depth of 0.0 Å for Hf and 0.0 Å for Ir", "note": "The lattice lengths are the unstrained crystal's, and the bare levels the strained film's.", "bare_work_function_eV": 4.13}, "fit": "3 cells of HfIr₃(110) on 4 of PbTiO₃(100), with [001] along [010], in 64.4 Å² and 160 atoms; the film is strained by −0.8% and −0.8% in the plane and +0.6% along its normal", "values": {"electron_barrier_eV": 0.36, "hole_barrier_eV": 2.49, "work_of_separation_J_per_m2": 2.05, "shortest_distance_across_A": 2.06, "interface_dipole_eV": 0.42}, "standard_errors": {"work_of_separation_J_per_m2": 0.01, "electron_barrier_eV": 0.32, "hole_barrier_eV": 0.32, "interface_dipole_eV": 0.21, "shortest_distance_across_A": 0.02}, "definitions": {"electron_barrier_eV": "The substrate's conduction edge less the Fermi level.", "hole_barrier_eV": "The Fermi level less the substrate's valence edge.", "work_of_separation_J_per_m2": "The energy to part the interface into two relaxed slabs, with the film still strained.", "shortest_distance_across_A": "The shortest distance between an atom of the substrate and one of the film.", "interface_dipole_eV": "How far joining raises the film's levels against the substrate's, from where a common vacuum level puts them.", "standard_errors": "Rough allowances for tied endings, a field in a slab, charge in r²SCAN's bands or a semimetal's gap on the k-mesh. They aren't statistical, and leave out the method's own error."}, "search": ["the learned potential PET-MAD, with D3's dispersion, relaxed 32 placings of 4 pairs of endings, and has a work of separation of 2.33 J/m² for this one", "PbTiO₃ ends, before relaxing and in one cell of its face, in TiO₂, PbO at 1.9 Å", "HfIr₃ ends, before relaxing and in one cell of its face, in HfIr, Ir₂ at 1.4 Å, HfIr at 2.8 Å"], "other_endings": ["in the same DFT with HfIr₃ ending in Ir₂, HfIr at 1.4 Å, Ir₂ at 2.8 Å, which ranks 0.01 J/m² behind: electron barrier 0.85 eV, hole barrier 2.00 eV, dipole +0.55 eV and work of separation 2.03 J/m², with a bare work function of 4.75 eV for HfIr₃ and Ir–O nearest across (its joined cell's furthest atom, of O, moved 0.38 Å)", "in the same DFT with PbTiO₃ ending in PbO, TiO₂ at 1.9 Å, which ranks 0.29 J/m² behind: electron barrier 0.76 eV, hole barrier 2.10 eV, dipole +1.09 eV and work of separation 1.78 J/m², with a bare ionisation energy of 5.14 eV for PbTiO₃ and Hf–O nearest across (its joined cell's furthest atom, of O, moved 1.02 Å; less sure, for the start of a reaction or of mixing)", "another pair of endings ties with the first, in this ranking or in the potential's alone, so its values could have come first"], "bonding": "shortest distance across 2.06 Å (Ir–O, the film's atom first); contacts within 1.17 times their covalent radii and 0.7 Å of both atoms' shortest: Ir–O 4.7 per nm² at 2.06–2.23 Å, Hf–O 10.9 per nm² at 2.11–2.60 Å, Ir–Ti 10.9 per nm² at 2.67–3.28 Å", "structure": {"cell_A": [[3.895, 0.0, 0.0], [0.0, 16.532, 0.0], [0.0, 0.0, 46.08]], "symbols": "Pb O Ti O O Pb O Ti O O Pb O Ti O O Pb O Ti O O Pb O Ti O O Pb O Ti O O Pb O Ti O O Pb O Ti O O Pb O Ti O O Pb O Ti O O Pb O Ti O O Pb O Ti O O Pb O Ti O O Pb O Ti O O Pb O Ti O O Pb O Ti O O Pb O Ti O O Pb O Ti O O Pb O Ti O O Pb O Ti O O Ir Ir Hf Ir Ir Ir Hf Ir Ir Ir Hf Ir Ir Ir Hf Ir Ir Ir Hf Ir Ir Ir Hf Ir Ir Ir Hf Ir Ir Ir Hf Ir Ir Ir Hf Ir Ir Ir Hf Ir Ir Ir Hf Ir Ir Ir Hf Ir Ir Ir Hf Ir Ir Ir Hf Ir Ir Ir Hf Ir", "substrate_atoms": 100, "positions_from_the_learned_potential_A": [[0.01, 16.36, 7.14], [1.95, 2.58, 7.12], [1.95, 2.21, 8.97], [1.94, 0.44, 8.99], [3.89, 2.58, 9.0], [0.01, 16.52, 11.0], [1.94, 2.56, 10.98], [1.95, 2.23, 12.91], [1.95, 0.44, 12.91], [0.0, 2.54, 12.91], [0.0, 0.02, 14.86], [1.95, 2.54, 14.86], [1.95, 2.23, 16.81], [1.95, 0.44, 16.81], [0.0, 2.54, 16.81], [0.0, 0.02, 18.75], [1.95, 2.54, 18.75], [1.95, 2.18, 20.67], [1.95, 0.42, 20.69], [0.0, 2.54, 20.69], [0.01, 16.5, 22.7], [1.94, 2.47, 22.64], [1.95, 2.55, 24.55], [1.93, 0.78, 24.95], [3.89, 2.65, 24.85], [0.01, 3.96, 7.14], [1.95, 6.71, 7.12], [1.95, 6.35, 8.97], [1.94, 4.57, 8.99], [3.89, 6.71, 9.0], [0.01, 4.12, 11.0], [1.94, 6.69, 10.98], [1.95, 6.36, 12.91], [1.95, 4.58, 12.91], [0.0, 6.68, 12.91], [0.0, 4.15, 14.86], [1.95, 6.68, 14.86], [1.95, 6.36, 16.81], [1.95, 4.58, 16.81], [0.0, 6.68, 16.81], [0.0, 4.15, 18.75], [1.95, 6.68, 18.75], [1.95, 6.39, 20.63], [1.94, 4.58, 20.71], [3.89, 6.66, 20.68], [0.02, 4.24, 22.42], [1.94, 6.68, 22.55], [1.96, 6.33, 24.35], [1.95, 4.57, 24.26], [0.0, 6.63, 24.62], [0.01, 8.09, 7.14], [1.95, 10.85, 7.12], [1.95, 10.48, 8.97], [1.94, 8.7, 8.99], [3.89, 10.84, 9.0], [0.01, 8.25, 11.0], [1.94, 10.82, 10.98], [1.95, 10.5, 12.91], [1.95, 8.71, 12.91], [0.0, 10.81, 12.91], [0.0, 8.28, 14.86], [1.95, 10.81, 14.86], [1.95, 10.5, 16.81], [1.95, 8.71, 16.81], [0.0, 10.81, 16.81], [0.0, 8.28, 18.75], [1.95, 10.81, 18.75], [1.95, 10.54, 20.73], [1.94, 8.74, 20.71], [3.89, 10.83, 20.75], [0.04, 8.43, 22.6], [1.94, 10.82, 22.71], [1.96, 10.3, 24.8], [1.95, 8.59, 24.32], [3.89, 10.81, 24.86], [0.01, 12.23, 7.14], [1.95, 14.98, 7.12], [1.95, 14.61, 8.97], [1.94, 12.84, 8.99], [3.89, 14.98, 9.0], [0.01, 12.38, 11.0], [1.94, 14.96, 10.98], [1.95, 14.63, 12.91], [1.95, 12.84, 12.91], [0.0, 14.94, 12.91], [0.0, 12.41, 14.86], [1.95, 14.94, 14.86], [1.95, 14.63, 16.81], [1.95, 12.84, 16.81], [0.0, 14.94, 16.81], [0.0, 12.41, 18.75], [1.95, 14.94, 18.75], [1.95, 14.64, 20.75], [1.94, 12.85, 20.77], [3.9, 14.95, 20.76], [0.04, 12.4, 22.67], [1.94, 14.99, 22.72], [1.95, 14.56, 24.83], [1.91, 12.75, 24.85], [3.89, 14.96, 24.54], [1.97, 8.19, 38.95], [1.98, 10.93, 38.96], [0.02, 12.32, 37.68], [0.03, 9.56, 37.74], [1.97, 10.94, 36.29], [1.97, 8.18, 36.3], [0.02, 9.56, 34.9], [0.03, 12.32, 34.9], [1.97, 8.18, 33.51], [1.97, 10.94, 33.52], [0.02, 12.31, 32.12], [0.02, 9.56, 32.12], [1.97, 10.95, 30.71], [1.97, 8.18, 30.73], [0.02, 9.59, 29.38], [0.03, 12.31, 29.26], [1.97, 8.21, 27.97], [1.98, 10.96, 27.82], [0.04, 12.36, 26.5], [0.04, 9.55, 26.63], [1.97, 2.68, 38.95], [1.98, 5.42, 38.96], [0.02, 6.81, 37.68], [0.03, 4.05, 37.74], [1.97, 5.43, 36.29], [1.97, 2.66, 36.3], [0.02, 4.05, 34.9], [0.03, 6.8, 34.9], [1.97, 2.67, 33.51], [1.97, 5.42, 33.52], [0.02, 6.8, 32.12], [0.02, 4.05, 32.12], [1.97, 5.42, 30.71], [1.97, 2.67, 30.7], [0.02, 4.04, 29.33], [0.02, 6.8, 29.38], [1.97, 2.65, 27.81], [1.97, 5.43, 27.89], [0.02, 6.87, 26.71], [0.03, 4.05, 26.59], [1.97, 13.7, 38.95], [1.98, 16.44, 38.96], [0.02, 1.3, 37.68], [0.03, 15.07, 37.74], [1.97, 16.45, 36.29], [1.97, 13.69, 36.3], [0.02, 15.07, 34.9], [0.03, 1.29, 34.9], [1.97, 13.69, 33.51], [1.97, 16.45, 33.52], [0.02, 1.29, 32.12], [0.02, 15.07, 32.12], [1.97, 16.46, 30.72], [1.97, 13.67, 30.72], [0.02, 15.07, 29.41], [0.03, 1.3, 29.27], [1.97, 13.72, 27.95], [1.97, 16.41, 27.98], [0.03, 1.18, 26.52], [0.02, 15.04, 26.6]], "relaxed_positions_A": [[0.01, 16.36, 7.14], [1.95, 2.58, 7.12], [1.95, 2.21, 8.97], [1.94, 0.44, 8.99], [3.89, 2.58, 9.0], [0.01, 16.52, 11.0], [1.94, 2.56, 10.98], [1.95, 2.23, 12.91], [1.95, 0.44, 12.91], [0.0, 2.54, 12.91], [0.0, 0.02, 14.86], [1.95, 2.54, 14.86], [1.95, 2.23, 16.81], [1.95, 0.44, 16.81], [0.0, 2.54, 16.81], [0.0, 0.02, 18.75], [1.95, 2.54, 18.75], [1.95, 2.19, 20.7], [1.95, 0.42, 20.7], [0.0, 2.53, 20.69], [0.0, 16.5, 22.69], [1.95, 2.49, 22.65], [1.96, 2.53, 24.58], [1.93, 0.74, 24.95], [3.9, 2.62, 24.85], [0.01, 3.96, 7.14], [1.95, 6.71, 7.12], [1.95, 6.35, 8.97], [1.94, 4.57, 8.99], [3.89, 6.71, 9.0], [0.01, 4.12, 11.0], [1.94, 6.69, 10.98], [1.95, 6.36, 12.91], [1.95, 4.58, 12.91], [0.0, 6.68, 12.91], [0.0, 4.15, 14.86], [1.95, 6.68, 14.86], [1.95, 6.36, 16.81], [1.95, 4.58, 16.81], [0.0, 6.68, 16.81], [0.0, 4.15, 18.75], [1.95, 6.68, 18.75], [1.95, 6.38, 20.65], [1.95, 4.58, 20.7], [3.9, 6.67, 20.67], [0.01, 4.22, 22.45], [1.95, 6.67, 22.56], [1.96, 6.32, 24.37], [1.95, 4.55, 24.29], [0.01, 6.61, 24.62], [0.01, 8.09, 7.14], [1.95, 10.85, 7.12], [1.95, 10.48, 8.97], [1.94, 8.7, 8.99], [3.89, 10.84, 9.0], [0.01, 8.25, 11.0], [1.94, 10.82, 10.98], [1.95, 10.5, 12.91], [1.95, 8.71, 12.91], [0.0, 10.81, 12.91], [0.0, 8.28, 14.86], [1.95, 10.81, 14.86], [1.95, 10.5, 16.81], [1.95, 8.71, 16.81], [0.0, 10.81, 16.81], [0.0, 8.28, 18.75], [1.95, 10.81, 18.75], [1.95, 10.53, 20.74], [1.95, 8.75, 20.71], [3.9, 10.85, 20.75], [0.01, 8.41, 22.62], [1.94, 10.83, 22.71], [1.96, 10.3, 24.77], [1.95, 8.59, 24.32], [3.9, 10.83, 24.85], [0.01, 12.23, 7.14], [1.95, 14.98, 7.12], [1.95, 14.61, 8.97], [1.94, 12.84, 8.99], [3.89, 14.98, 9.0], [0.01, 12.38, 11.0], [1.94, 14.96, 10.98], [1.95, 14.63, 12.91], [1.95, 12.84, 12.91], [0.0, 14.94, 12.91], [0.0, 12.41, 14.86], [1.95, 14.94, 14.86], [1.95, 14.63, 16.81], [1.95, 12.84, 16.81], [0.0, 14.94, 16.81], [0.0, 12.41, 18.75], [1.95, 14.94, 18.75], [1.95, 14.65, 20.76], [1.95, 12.87, 20.76], [3.89, 14.97, 20.74], [0.01, 12.39, 22.67], [1.95, 14.99, 22.71], [1.95, 14.57, 24.79], [1.93, 12.75, 24.89], [3.89, 14.9, 24.53], [1.97, 8.18, 38.96], [1.97, 10.91, 38.96], [0.02, 12.3, 37.69], [0.02, 9.55, 37.75], [1.97, 10.93, 36.3], [1.97, 8.16, 36.3], [0.02, 9.54, 34.91], [0.02, 12.3, 34.91], [1.97, 8.17, 33.52], [1.97, 10.92, 33.52], [0.02, 12.3, 32.13], [0.02, 9.54, 32.13], [1.97, 10.93, 30.72], [1.97, 8.17, 30.74], [0.02, 9.55, 29.38], [0.02, 12.29, 29.24], [1.97, 8.2, 27.97], [1.97, 10.93, 27.84], [0.03, 12.34, 26.5], [0.03, 9.55, 26.62], [1.97, 2.67, 38.96], [1.97, 5.4, 38.96], [0.02, 6.79, 37.69], [0.02, 4.04, 37.75], [1.97, 5.42, 36.3], [1.97, 2.65, 36.3], [0.02, 4.03, 34.91], [0.02, 6.79, 34.91], [1.97, 2.66, 33.52], [1.97, 5.41, 33.52], [0.02, 6.79, 32.13], [0.02, 4.03, 32.13], [1.97, 5.4, 30.72], [1.97, 2.65, 30.7], [0.02, 4.03, 29.34], [0.02, 6.78, 29.38], [1.97, 2.66, 27.8], [1.97, 5.41, 27.89], [0.02, 6.86, 26.71], [0.03, 4.04, 26.57], [1.97, 13.69, 38.96], [1.97, 16.42, 38.96], [0.02, 1.28, 37.69], [0.02, 15.06, 37.75], [1.97, 16.44, 36.3], [1.97, 13.67, 36.3], [0.02, 15.06, 34.91], [0.02, 1.28, 34.91], [1.97, 13.68, 33.52], [1.97, 16.43, 33.52], [0.02, 1.28, 32.13], [0.02, 15.05, 32.13], [1.97, 16.44, 30.73], [1.97, 13.66, 30.73], [0.02, 15.05, 29.43], [0.02, 1.3, 29.26], [1.97, 13.72, 27.96], [1.97, 16.38, 27.98], [0.03, 1.15, 26.53], [0.02, 15.02, 26.58]], "largest_force_eV_per_A": 0.027}, "notes_on_the_results": {"warnings": ["The Fermi level has reached r²SCAN's own conduction band, whose carriers hold it back, so the barriers are less sure. The edges are read just behind the relaxed atoms."]}, "run_times": ["structure search with the learned potential PET-MAD and D3 (160 atoms): 484 s on 16 vCPUs (AMD EPYC).", "r²SCAN+rVV10 potentials and edges of a bulk crystal in our DFT code (5 atoms): 4 s on 16 vCPUs (AMD EPYC).", "HSE06 band edges of a bulk crystal in our DFT code (5 atoms): 10 s on 16 vCPUs (AMD EPYC).", "r²SCAN+rVV10 relaxation of a slab in our DFT code, 7 runs (60 to 160 atoms): 76 to 1,109 s each on 16 vCPUs (AMD EPYC, Intel Xeon).", "r²SCAN+rVV10 single point of a slab in our DFT code, 7 runs (60 to 160 atoms): 57 to 574 s each on 16 vCPUs (AMD EPYC, Intel Xeon)."]}